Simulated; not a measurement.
{"material": "P6₃/mmc PtSb(10-10) on I4/mcm KN₃(112)", "family": "metals on semiconductors and insulators", "design": {"substrate": "KN3", "film": "PtSb", "fit": 1}, "method": "One abrupt interface between two stoichiometric slabs in vacuum, at 0 K, with the film strained to the substrate. Indices are on the axes of each space group's standard setting. Each crystal was relaxed beforehand in r²SCAN+rVV10 in VASP. The learned potential PET-MAD ranked its faces and endings, and with D3 chose the arrangement, and but for magnetic metals and some other magnets set the film's thinning and inner displacements and each slab's far face, which DFT holds as they are. r²SCAN+rVV10 in our DFT code (PAW, 480 eV, dipole correction) relaxed up to 6 Å on each side of the interface, and the same atoms of each slab alone, for up to three pairs of endings. The values are those of the pair with the highest work of separation less the cost of its two cuts, which is the potential's less what the bare slabs gain in DFT. Band edges are those of the unstrained bulk crystals in HSE06, plus any spin–orbit shift from r²SCAN in VASP, lined up by the atoms' potentials in each slab's middle, and followed to the interface along any field there.", "check_against_measurements": {"summary": "The barriers were compared with published measurements on 249 pairs, whatever face was measured and with a pair's two barriers related by its measured gap, and were 0.45 eV off for electrons and 0.53 for holes (root mean square), with the largest misses on wide gaps. Their differences between two substrates under one metal beat predicting none, though for electrons only narrowly without the gaps of over 5 eV, but those between two metals on one substrate didn't: they were 0.44 eV off against 0.38, though 70% of those measured at 0.2 eV or more had the right sign. The works were compared with those of 62 pairs, mostly from liquid drops on ceramics or glass and then raised by 28% (the median by which the solid metals' calculated surface energies exceed their liquids' measured surface tensions), and were 0.76 J/m² too high on average, most of all on nitrides, SiC and diamond, and their differences were worse than predicting none (1.04 against 0.54 J/m²). The dipole is unchecked. Where two metals' barriers were calculated to differ by 0.65 eV or more, the measured difference was typically a third of that, so a ranking of metals is the calculation's, and may not hold in real contacts. The 25 electron barriers that were calculated at 0.6 eV or less, with 1.5 eV or more for holes, were 0.5 eV too low on average. About a fifth of the library was added after this comparison: most of its magnets, ordered alloys and semimetals, every crystal of over 24 atoms, and those with Pr, Nd or a noble gas. Eleven electron barriers with those metals, seven of them Cr's, were then 0.77 eV off, or 0.43 without Cr on BN, which was 2.2 eV too low. Three more were stopped unfinished.", "properties": {"electron barrier": {"bar": "missed, with an error in a change of substrate of 0.63 eV, against a bar of 0.40 and 1.31 for predicting no change", "least_change_taken_as_resolved": "0.65 eV"}, "hole barrier": {"bar": "missed, with an error in a change of substrate of 0.80 eV, against a bar of 0.40 and 1.71 for predicting no change", "least_change_taken_as_resolved": "0.8 eV"}}, "failed": {"a barrier's change between two metals on one substrate": "an error of 0.44 eV, against a bar of 0.40 and 0.38 for predicting no change", "work of separation": "an error in a change of 1.04 J/m², against a bar of 0.45 and 0.54 for predicting no change"}}, "known_limit": "Against measurements of liquid metals on crystals with a gap, this method's works of separation did worse than predicting no change. They are those of ideal, clean faces, and can be many times the measured ones, above all on diamond, SiC and nitrides.", "warnings": ["Nothing tests how far the two crystals would react in time, or whether this interface could be grown. Other faces, endings or oxygen contents can give very different values."], "substrate": {"formula": "KN3", "space_group": "I4/mcm", "lattice_lengths_A": [6.058, 6.058, 6.907], "face": "(112)", "cells_in_the_ending": 1, "outer_planes_before_relaxing": "N, K₂N₄ at 0.7 Å, N at 1.5 Å, N at 2.7 Å", "on_the_relaxed_bare_face": "each element's outermost atom lies at a depth of 0.0 Å for N and 0.6 Å for K", "hse06_gap_eV": 5.52, "r2scan_rvv10_gap_without_spin_orbit_coupling_eV": 4.62, "spin_orbit_coupling_included": false, "bare_ionisation_energy_eV": 5.5, "bare_electron_affinity_eV": -0.02}, "film": {"formula": "PtSb", "space_group": "P6_3/mmc", "lattice_lengths_A": [4.16, 4.16, 5.52], "face": "(10-10)", "cells_in_the_ending": 1, "outer_planes_before_relaxing": "Sb, Pt₂ at 1.2 Å, Sb at 2.4 Å", "on_the_relaxed_bare_face": "each element's outermost atom lies at a depth of 0.0 Å for Sb and 1.2 Å for Pt", "note": "The lattice lengths are the unstrained crystal's, and the bare levels the strained film's.", "bare_work_function_eV": 4.66}, "fit": "2 cells of PtSb(10-10) on 1 of KN₃(112), with [0001] along [11-1], in 47.1 Å² and 88 atoms; the film is strained by +3.0% and −0.3% in the plane and −1.4% along its normal", "values": {"electron_barrier_eV": 4.36, "hole_barrier_eV": 1.16, "work_of_separation_J_per_m2": 0.28, "shortest_distance_across_A": 3.4, "interface_dipole_eV": 0.32}, "standard_errors": {}, "definitions": {"electron_barrier_eV": "The substrate's conduction edge less the Fermi level.", "hole_barrier_eV": "The Fermi level less the substrate's valence edge.", "work_of_separation_J_per_m2": "The energy to part the interface into two relaxed slabs, with the film still strained.", "shortest_distance_across_A": "The shortest distance between an atom of the substrate and one of the film.", "interface_dipole_eV": "How far joining raises the film's levels against the substrate's, from where a common vacuum level puts them."}, "search": ["the learned potential PET-MAD, with D3's dispersion, relaxed 32 placings, and has a work of separation of 0.33 J/m² for this one", "KN₃ ends, before relaxing and in one cell of its face, in N, K₂N₄ at 0.7 Å, N at 1.5 Å, N at 2.7 Å", "PtSb ends, before relaxing and in one cell of its face, in Sb, Pt₂ at 1.2 Å, Sb at 2.4 Å"], "other_endings": [], "bonding": "shortest distance across 3.40 Å (Sb–N, the film's atom first); contacts within 1.17 times their covalent radii and 0.7 Å of both atoms' shortest: Sb–K 8.5 per nm² at 3.78–3.83 Å", "structure": {"cell_A": [[5.503, 0.0, 0.0], [0.0, 8.568, 0.0], [0.0, 0.0, 46.08]], "symbols": "N K K N N N N N N K K N N N N N N K K N N N N N N K K N N N N N N K K N N N N N N K K N N N N N N K K N N N N N Sb Pt Pt Sb Sb Pt Pt Sb Sb Pt Pt Sb Sb Pt Pt Sb Sb Pt Pt Sb Sb Pt Pt Sb Sb Pt Pt Sb Sb Pt Pt Sb", "substrate_atoms": 56, "positions_from_the_learned_potential_A": [[0.66, 6.43, 6.89], [2.35, 8.49, 7.46], [2.35, 4.36, 7.46], [5.17, 6.43, 7.51], [5.14, 2.14, 7.49], [5.13, 0.97, 7.49], [5.14, 3.32, 7.48], [4.17, 6.43, 8.13], [2.66, 2.14, 9.29], [4.56, 4.3, 10.13], [4.55, 8.56, 10.14], [1.78, 2.14, 10.07], [1.81, 6.42, 10.14], [1.81, 5.25, 10.14], [1.8, 7.6, 10.14], [0.9, 2.14, 10.85], [4.92, 6.43, 12.1], [1.25, -0.0, 12.84], [1.25, 4.28, 12.84], [4.0, 6.43, 12.84], [4.0, 2.14, 12.84], [4.0, 0.96, 12.84], [4.0, 3.32, 12.84], [3.08, 6.43, 13.58], [1.59, 2.14, 14.79], [3.42, 4.28, 15.53], [3.42, -0.0, 15.53], [0.67, 2.14, 15.53], [0.67, 6.43, 15.53], [0.67, 5.24, 15.53], [0.67, 7.61, 15.53], [5.25, 2.14, 16.27], [3.76, 6.43, 17.48], [0.08, -0.0, 18.22], [0.08, 4.28, 18.22], [2.84, 6.43, 18.22], [2.84, 2.14, 18.22], [2.84, 0.96, 18.22], [2.84, 3.32, 18.22], [1.92, 6.43, 18.96], [0.43, 2.14, 20.17], [2.28, 4.29, 20.94], [2.28, 8.56, 20.95], [5.05, 2.14, 20.95], [5.02, 6.42, 20.9], [5.03, 5.24, 20.9], [5.02, 7.59, 20.89], [4.16, 2.13, 21.72], [2.66, 6.42, 22.88], [4.48, 8.52, 23.67], [4.48, 4.3, 23.67], [1.66, 6.41, 23.5], [1.65, 2.13, 23.51], [1.66, 0.95, 23.53], [1.66, 3.3, 23.51], [0.68, 6.41, 24.13], [0.61, 8.53, 39.19], [4.74, 2.1, 38.04], [1.98, 2.1, 38.04], [3.36, 4.24, 37.05], [0.61, 2.1, 35.72], [4.73, 4.24, 34.6], [1.99, 4.25, 34.6], [3.36, 2.1, 33.46], [0.61, 8.53, 32.22], [4.74, 2.1, 31.08], [1.98, 2.1, 31.08], [3.36, 4.25, 29.98], [0.61, 2.1, 28.63], [4.74, 8.53, 27.66], [1.99, 8.53, 27.65], [3.37, 2.1, 26.55], [0.61, 4.24, 39.19], [4.74, 6.38, 38.04], [1.98, 6.39, 38.04], [3.36, 8.53, 37.05], [0.61, 6.39, 35.72], [4.73, 8.53, 34.6], [1.99, 8.53, 34.6], [3.36, 6.39, 33.46], [0.61, 4.25, 32.22], [4.74, 6.39, 31.09], [1.98, 6.39, 31.08], [3.36, 8.53, 29.98], [0.62, 6.39, 28.63], [4.74, 4.25, 27.66], [1.99, 4.24, 27.65], [3.35, 6.39, 26.56]], "relaxed_positions_A": [[0.66, 6.43, 6.89], [2.35, 8.49, 7.46], [2.35, 4.36, 7.46], [5.17, 6.43, 7.51], [5.14, 2.14, 7.49], [5.13, 0.97, 7.49], [5.14, 3.32, 7.48], [4.17, 6.43, 8.13], [2.66, 2.14, 9.29], [4.56, 4.3, 10.13], [4.55, 8.56, 10.14], [1.78, 2.14, 10.07], [1.81, 6.42, 10.14], [1.81, 5.25, 10.14], [1.8, 7.6, 10.14], [0.9, 2.14, 10.85], [4.92, 6.43, 12.1], [1.25, 0.0, 12.84], [1.25, 4.28, 12.84], [4.0, 6.43, 12.84], [4.0, 2.14, 12.84], [4.0, 0.96, 12.84], [4.0, 3.32, 12.84], [3.08, 6.43, 13.58], [1.59, 2.14, 14.79], [3.42, 4.28, 15.53], [3.42, 0.0, 15.53], [0.67, 2.14, 15.53], [0.67, 6.43, 15.53], [0.67, 5.24, 15.53], [0.67, 7.61, 15.53], [5.25, 2.14, 16.27], [3.76, 6.43, 17.48], [0.08, 0.0, 18.22], [0.08, 4.28, 18.22], [2.84, 6.43, 18.22], [2.84, 2.14, 18.22], [2.84, 0.96, 18.22], [2.84, 3.32, 18.22], [1.92, 6.43, 18.96], [0.44, 2.14, 20.18], [2.3, 4.29, 20.92], [2.29, 8.56, 20.92], [5.06, 2.14, 20.95], [5.03, 6.42, 20.9], [5.04, 5.24, 20.91], [5.03, 7.6, 20.9], [4.17, 2.13, 21.72], [2.66, 6.42, 22.89], [4.52, 8.52, 23.61], [4.52, 4.3, 23.61], [1.66, 6.41, 23.53], [1.69, 2.13, 23.52], [1.7, 0.95, 23.53], [1.7, 3.31, 23.52], [0.69, 6.41, 24.17], [0.57, 8.53, 39.2], [4.7, 2.1, 38.05], [1.94, 2.1, 38.04], [3.32, 4.24, 37.06], [0.57, 2.1, 35.73], [4.69, 4.25, 34.61], [1.95, 4.25, 34.61], [3.32, 2.11, 33.47], [0.57, 8.53, 32.23], [4.71, 2.11, 31.07], [1.94, 2.11, 31.06], [3.32, 4.25, 29.98], [0.55, 2.11, 28.6], [4.68, 8.53, 27.64], [1.94, 8.54, 27.65], [3.32, 2.11, 26.5], [0.57, 4.24, 39.2], [4.7, 6.38, 38.05], [1.94, 6.39, 38.04], [3.32, 8.53, 37.06], [0.57, 6.39, 35.73], [4.69, 8.53, 34.61], [1.95, 8.53, 34.61], [3.32, 6.39, 33.47], [0.57, 4.25, 32.23], [4.71, 6.39, 31.07], [1.94, 6.39, 31.07], [3.32, 8.53, 29.98], [0.56, 6.39, 28.59], [4.68, 4.25, 27.64], [1.94, 4.24, 27.65], [3.29, 6.39, 26.51]], "largest_force_eV_per_A": 0.072}, "run_times": ["structure search with the learned potential PET-MAD and D3 (88 atoms): 412 s on 16 vCPUs (AMD EPYC).", "r²SCAN+rVV10 potentials and edges of a bulk crystal in our DFT code (8 atoms): 4 s on 16 vCPUs (AMD EPYC).", "HSE06 band edges of a bulk crystal in our DFT code (8 atoms): 11 s on 16 vCPUs (AMD EPYC).", "r²SCAN+rVV10 relaxation of a slab in our DFT code, 3 runs (32 to 88 atoms): 52 to 229 s each on 16 vCPUs (Intel Xeon).", "r²SCAN+rVV10 single point of a slab in our DFT code, 3 runs (32 to 88 atoms): 27 to 231 s each on 16 vCPUs (AMD EPYC, Intel Xeon)."]}